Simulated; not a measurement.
{"material": "Fm-3m SrCl₂(111) on P6₃mc CdSe(10-10)", "family": "junctions of semiconductors and insulators", "design": {"substrate": "CdSe", "film": "SrCl2", "fit": 1}, "method": "One abrupt interface between two stoichiometric slabs in vacuum, at 0 K, with the film strained to the substrate. Each crystal was relaxed beforehand in r²SCAN+rVV10 in VASP. The learned potential PET-MAD ranked its faces and endings, and with D3 chose the arrangement, and but for a ferromagnet set the film's thinning and inner displacements and each slab's far face, which DFT holds as they are. r²SCAN+rVV10 in our DFT code (PAW, 480 eV, dipole correction) relaxed up to 6 Å on each side of the interface, and the same atoms of each slab alone, for up to three pairs of endings. The values are those of the pair with the highest work of separation less what its two cuts cost in the potential. Band edges are those of the unstrained bulk crystals in HSE06, plus any spin–orbit shift from r²SCAN in VASP, lined up by the atoms' potentials in each slab's middle, and followed to the interface along any field there.", "check_against_measurements": {"summary": "The valence offsets were compared with published measurements on 103 pairs, whatever face was measured, and the conduction offsets on 40, many of them derived from measured gaps. They were 0.91 and 0.93 eV off (root mean square). Half of the valence offsets were within 0.38 eV, but 19 missed by over 1 eV, and the worst by 3.9 eV. Sorted afterwards, those with a face that is said to be made neutral by a partly filled plane, or with a warning of a field, did no better than predicting no change, and those with a gap of over 6 eV were about 1.2 eV off. The work and the dipole are unchecked. About a fifth of the library was added after this comparison: most of its magnets, ordered alloys and semimetals, every crystal of over 24 atoms, and those with Pr, Nd or a noble gas.", "properties": {"valence offset": {"bar": "missed, with a mean error in a change of 0.92 eV, against a bar of 0.35 and 1.76 for predicting no change", "least_change_taken_as_resolved": "0.95 eV"}, "conduction offset": {"bar": "missed, with a mean error in a change of 0.70 eV, against a bar of 0.35 and 1.42 for predicting no change", "least_change_taken_as_resolved": "0.95 eV"}}}, "known_limit": "Our DFT code often warns that a k-mesh, which is shifted off Γ, lacks the crystal's symmetry. For 107 bulk crystals with that warning, the HSE06 gaps were within 0.1 eV of VASP's. Its effect on the slabs is untested.", "warnings": ["Nothing tests whether the two crystals would react, or whether this interface could be grown. Other faces, endings or oxygen contents can give very different values."], "substrate": {"formula": "CdSe", "space_group": "P6_3mc", "lattice_lengths_A": [4.328, 4.328, 7.049], "face": "(10-10)", "cells_in_the_ending": 1, "outer_planes_before_relaxing": "CdSe, CdSe at 1.2 Å", "hse06_gap_eV": 1.46, "spin_orbit_coupling_included": true, "bare_ionisation_energy_eV": 6.23, "bare_electron_affinity_eV": 4.77}, "film": {"formula": "SrCl2", "space_group": "Fm-3m", "lattice_lengths_A": [6.962, 6.962, 6.962], "face": "(111)", "cells_in_the_ending": 1, "outer_planes_before_relaxing": "Cl, Sr at 1.0 Å, Cl at 2.0 Å", "hse06_gap_eV": 6.65, "spin_orbit_coupling_included": true, "bare_ionisation_energy_eV": 8.16, "bare_electron_affinity_eV": 1.51}, "fit": "3 cells of SrCl₂(111) on 2 of CdSe(10-10), with [11-2] along [1-21-3], in 61.0 Å² and 93 atoms; the film is strained by +1.5% and −4.5% in the plane and +2.2% along its normal", "values": {"valence_offset_eV": -2.33, "conduction_offset_eV": 2.86, "work_of_separation_J_per_m2": 0.28, "shortest_distance_across_A": 2.72, "interface_dipole_eV": -0.4, "alignment": "straddling (type I), with the lower conduction edge in CdSe and the higher valence edge in CdSe"}, "standard_errors": {}, "definitions": {"valence_offset_eV": "The film's valence edge less the substrate's.", "conduction_offset_eV": "The film's conduction edge less the substrate's.", "work_of_separation_J_per_m2": "The energy to part the interface into two relaxed slabs, with the film still strained.", "shortest_distance_across_A": "The shortest distance between an atom of the substrate and one of the film.", "interface_dipole_eV": "How far joining raises the film's levels against the substrate's, from where a common vacuum level puts them."}, "search": ["the learned potential PET-MAD, with D3's dispersion, relaxed 32 placings, and has a work of separation of 0.28 J/m² for this one", "CdSe ends, before relaxing and in one cell of its face, in CdSe, CdSe at 1.2 Å", "SrCl₂ ends, before relaxing and in one cell of its face, in Cl, Sr at 1.0 Å, Cl at 2.0 Å"], "other_endings": [], "bonding": "shortest distance across 2.72 Å (Cl–Cd, the film's atom first); contacts within 1.17 times their covalent radii and 0.7 Å of both atoms' shortest: Cl–Cd 1.6 per nm² at 2.72 Å, Sr–Se 3.3 per nm² at 3.42–3.44 Å", "structure": {"cell_A": [[4.328, 7.049, 0.0], [-4.328, 7.049, 0.0], [0.0, 0.0, 56.0]], "symbols": "Cd Se Cd Se Cd Se Cd Se Cd Se Cd Se Cd Se Cd Se Cd Se Cd Se Cd Se Cd Se Cd Se Cd Se Cd Se Cd Se Cd Se Cd Se Cd Se Cd Se Cd Se Cd Se Cd Se Cd Se Cl Sr Cl Cl Sr Cl Cl Sr Cl Cl Sr Cl Cl Sr Cl Cl Sr Cl Cl Sr Cl Cl Sr Cl Cl Sr Cl Cl Sr Cl Cl Sr Cl Cl Sr Cl Cl Sr Cl Cl Sr Cl Cl Sr Cl", "substrate_atoms": 48, "positions_from_the_learned_potential_A": [[2.17, 6.54, 8.2], [2.16, 4.15, 7.36], [0.0, 3.52, 8.71], [0.0, 0.8, 8.83], [0.0, 14.05, 11.35], [-0.0, 11.4, 11.26], [-2.16, 10.57, 12.54], [-2.16, 7.92, 12.54], [2.16, 7.05, 15.04], [2.16, 4.39, 15.04], [0.0, 3.52, 16.29], [0.0, 0.87, 16.29], [-0.0, 14.1, 18.79], [-0.0, 11.44, 18.79], [-2.16, 10.57, 20.04], [-2.16, 7.92, 20.04], [2.16, 7.05, 22.54], [2.16, 4.39, 22.54], [-0.01, 3.53, 23.79], [0.0, 0.88, 23.79], [-0.01, 0.04, 26.32], [-0.13, 11.43, 26.13], [-2.17, 10.01, 26.91], [-2.09, 7.57, 27.62], [-2.16, 6.54, 8.2], [-2.16, 4.15, 7.36], [0.0, 10.57, 8.71], [0.0, 7.85, 8.83], [0.0, 7.0, 11.35], [-0.0, 4.35, 11.26], [2.16, 10.57, 12.54], [2.16, 7.92, 12.54], [-2.16, 7.05, 15.04], [-2.16, 4.39, 15.04], [0.0, 10.57, 16.29], [0.0, 7.92, 16.29], [-0.0, 7.05, 18.79], [-0.0, 4.39, 18.79], [2.16, 10.57, 20.04], [2.16, 7.92, 20.04], [-2.16, 7.05, 22.54], [-2.16, 4.39, 22.54], [0.01, 10.49, 23.68], [0.0, 7.85, 23.82], [0.16, 7.01, 26.37], [0.01, 4.32, 26.33], [2.03, 10.4, 27.19], [2.23, 7.88, 27.69], [0.22, 6.53, 48.64], [3.12, 6.52, 47.49], [1.65, 8.87, 46.44], [3.21, 6.53, 44.46], [1.76, 8.88, 43.41], [0.28, 6.53, 42.36], [1.79, 8.87, 40.35], [0.31, 6.53, 39.3], [3.17, 6.53, 38.25], [0.34, 6.53, 36.24], [3.2, 6.53, 35.19], [1.75, 8.78, 34.09], [3.4, 6.36, 32.0], [1.88, 8.76, 30.97], [0.32, 6.39, 30.12], [0.22, 1.83, 48.64], [-1.21, 8.87, 47.49], [1.65, 4.17, 46.44], [-1.12, 8.88, 44.46], [1.76, 4.18, 43.41], [0.28, 1.83, 42.36], [1.79, 4.18, 40.35], [0.31, 1.83, 39.3], [-1.16, 8.87, 38.25], [0.34, 1.83, 36.24], [-1.13, 8.88, 35.19], [1.72, 4.18, 34.23], [-0.95, 9.05, 32.01], [1.57, 4.19, 31.36], [0.33, 2.01, 30.08], [0.22, 11.23, 48.64], [-1.21, 4.18, 47.49], [-2.68, 6.52, 46.44], [-1.12, 4.18, 44.46], [-2.57, 6.53, 43.41], [0.28, 11.22, 42.36], [-2.54, 6.53, 40.35], [0.31, 11.22, 39.3], [-1.16, 4.18, 38.25], [0.34, 11.22, 36.24], [-1.13, 4.18, 35.19], [-2.58, 6.62, 34.09], [-1.2, 4.17, 32.27], [-2.45, 6.65, 30.92], [0.97, 11.21, 29.57]], "relaxed_positions_A": [[2.17, 6.54, 8.2], [2.16, 4.15, 7.36], [0.0, 3.52, 8.71], [0.0, 0.8, 8.83], [0.0, 14.05, 11.35], [-0.0, 11.4, 11.26], [-2.16, 10.57, 12.54], [-2.16, 7.92, 12.54], [2.16, 7.05, 15.04], [2.16, 4.39, 15.04], [0.0, 3.52, 16.29], [0.0, 0.87, 16.29], [0.0, 14.1, 18.79], [0.0, 11.44, 18.79], [-2.16, 10.57, 20.04], [-2.16, 7.92, 20.04], [2.16, 7.05, 22.54], [2.16, 4.39, 22.54], [-0.01, 3.53, 23.79], [0.0, 0.88, 23.79], [-0.01, 0.04, 26.32], [-0.13, 11.43, 26.13], [-2.17, 10.01, 26.91], [-2.09, 7.57, 27.62], [-2.16, 6.54, 8.2], [-2.16, 4.15, 7.36], [0.0, 10.57, 8.71], [0.0, 7.85, 8.83], [0.0, 7.0, 11.35], [-0.0, 4.35, 11.26], [2.16, 10.57, 12.54], [2.16, 7.92, 12.54], [-2.16, 7.05, 15.04], [-2.16, 4.39, 15.04], [0.0, 10.57, 16.29], [0.0, 7.92, 16.29], [0.0, 7.05, 18.79], [0.0, 4.39, 18.79], [2.16, 10.57, 20.04], [2.16, 7.92, 20.04], [-2.16, 7.05, 22.54], [-2.16, 4.39, 22.54], [0.01, 10.49, 23.68], [0.0, 7.85, 23.82], [0.16, 7.01, 26.37], [0.01, 4.32, 26.33], [2.03, 10.4, 27.19], [2.23, 7.88, 27.69], [0.22, 6.53, 48.64], [3.12, 6.52, 47.49], [1.65, 8.87, 46.44], [3.21, 6.53, 44.46], [1.76, 8.88, 43.41], [0.28, 6.53, 42.36], [1.79, 8.87, 40.35], [0.31, 6.53, 39.3], [3.17, 6.53, 38.25], [0.34, 6.53, 36.24], [3.2, 6.53, 35.19], [1.75, 8.78, 34.09], [3.4, 6.36, 32.0], [1.88, 8.76, 30.97], [0.32, 6.39, 30.12], [0.22, 1.83, 48.64], [-1.21, 8.87, 47.49], [1.65, 4.17, 46.44], [-1.12, 8.88, 44.46], [1.76, 4.18, 43.41], [0.28, 1.83, 42.36], [1.79, 4.18, 40.35], [0.31, 1.83, 39.3], [-1.16, 8.87, 38.25], [0.34, 1.83, 36.24], [-1.13, 8.88, 35.19], [1.72, 4.18, 34.23], [-0.95, 9.05, 32.01], [1.57, 4.19, 31.36], [0.33, 2.01, 30.08], [0.22, 11.23, 48.64], [-1.21, 4.18, 47.49], [-2.68, 6.52, 46.44], [-1.12, 4.18, 44.46], [-2.57, 6.53, 43.41], [0.28, 11.22, 42.36], [-2.54, 6.53, 40.35], [0.31, 11.22, 39.3], [-1.16, 4.18, 38.25], [0.34, 11.22, 36.24], [-1.13, 4.18, 35.19], [-2.58, 6.62, 34.09], [-1.2, 4.17, 32.27], [-2.45, 6.65, 30.92], [0.97, 11.21, 29.57]], "largest_force_eV_per_A": 0.057}, "run_times": ["structure search with the learned potential PET-MAD and D3 (93 atoms): 111 s on 16 vCPUs (AMD EPYC).", "r²SCAN+rVV10 potentials and edges of a bulk crystal in our DFT code, 2 runs (3 to 4 atoms): 4 to 6 s each on 16 vCPUs (AMD EPYC).", "HSE06 band edges of a bulk crystal in our DFT code, 2 runs (3 to 4 atoms): 5 to 26 s each on 16 vCPUs (AMD EPYC, Intel Xeon).", "r²SCAN+rVV10 relaxation of a slab in our DFT code, 3 runs (45 to 93 atoms): 13 to 46 s each on 16 vCPUs (AMD EPYC).", "r²SCAN+rVV10 single point of a slab in our DFT code, 3 runs (45 to 93 atoms): 17 to 165 s each on 16 vCPUs (AMD EPYC)."]}